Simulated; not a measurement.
{"formula": "Mn3Bi2Se2", "space_group": "C2/m", "property": "orbital make-up of the electronic states", "method": {"name": "r²SCAN, with Löwdin's projections of the states", "program": "our DFT code", "known_error": "In our tests on 61 crystals, our DFT code and VASP agreed within 0.05 eV on a centre and 1 point on a share nine times in ten, but another choice of orbitals often changes a share by 10 to 60% of itself, and typically moves a centre by 0.1 eV, or by 0.3 for an early metal's d and 0.7 for a metal's p."}, "notes": ["Our DFT code projects the states on free atoms' orbitals, made orthogonal by Löwdin's method, and our own script averages over energy, so counts and shares are approximate.", "A shell's centre is the mean energy of the middle 80% of its filled states, over all its element's atoms, and its marks are the means around their 10% and 90% points. Its count includes its share of the bonds, so a formally empty shell has one too.", "Energies are from the Fermi level, and states are counted down to −12 eV, or −17 for Bi 6s, Bi 6p and Se 4p. A shell may have gaps between its marks, so its centre is a mean and needn't be a level. Weight in a distant band can pull a mark far out, and the centre too.", "Densities of states are of both spins, and are converged to about 5%, except beside narrow peaks and in dips. Those at the Fermi level are averaged over about 0.1 eV, so beside a steep edge they take in its tail.", "The rest of the states lies in shells that aren't named, such as most elements' outer s, or in no orbital, as between the atoms. Most metals' empty p shells aren't projected on, so their neighbours' counts and shares take in part of that weight.", "These states are calculated without spin–orbit coupling, which would split Bi 6p and Se 4p.", "The remaining notes are on the crystal's structure and ground state.", "r²SCAN can give a metal moments that are too large, or that the real one lacks, and can choose the wrong order.", "r²SCAN's large moments on Mn made several metals' volumes over 5% too large in our tests."], "values": {"filled_shells": {"Mn 3d": {"electrons_per_atom": 5.5, "centre_eV": -3.72, "lower_mark_eV": -5.0, "upper_mark_eV": -2.1}, "Bi 6s": {"electrons_per_atom": 1.9, "centre_eV": -11.28, "lower_mark_eV": -11.9, "upper_mark_eV": -7.4}, "Bi 6p": {"electrons_per_atom": 3.6, "centre_eV": -2.92, "lower_mark_eV": -5.4, "upper_mark_eV": -0.7}, "Se 4p": {"electrons_per_atom": 4.7, "centre_eV": -3.84, "lower_mark_eV": -5.6, "upper_mark_eV": -1.8}}, "states_at_the_fermi_level_per_eV_per_atom": 0.3, "mean_states_per_eV_per_atom_in_ranges_from_the_fermi_level": {"−1.5 to 0 eV": 0.28, "−0.3 to 0 eV": 0.31, "0 to 0.3 eV": 0.38, "0 to 1.5 eV": 0.91}, "shares_at_the_fermi_level_percent": {"Bi 6p": 47, "Mn 3d": 22, "Se 4p": 21, "Bi 6s": 1, "the rest": 9}, "states_at_the_fermi_level_per_eV_per_atom_of_its_element": {"Mn 3d": 0.16, "Bi 6s": 0.007, "Bi 6p": 0.49, "Se 4p": 0.22}}, "structure": {"cell": {"a": 12.278, "b": 8.536, "c": 8.664, "beta": 133.63}, "sites": [["Mn", "4e", 0.25, 0.25, 0], ["Mn", "4g", 0, 0.2294, 0], ["Mn", "4i", 0.4848, 0, 0.7151], ["Bi", "4i", 0.2511, 0, 0.2449], ["Bi", "4i", 0.2841, 0, 0.7958], ["Se", "8j", 0.023, 0.2127, 0.3054]], "relaxed_in": "r²SCAN", "starting_structure": "a guess, made by putting other elements into another crystal's structure, and relaxing or resizing it with learned potentials"}, "ground_state": {"method": "r²SCAN", "program": "our DFT code", "energy_above_hull_meV_per_atom": 176, "magnetic_order": "ferromagnetic"}, "notes_on_the_results": {"notes": ["Within 1.5 eV of the Fermi level the density of states, per eV and atom and averaged over about 0.1 eV, is highest (1.29) at +1.30 eV. Within 1.5 eV of the Fermi level it is lowest (0.24) at −0.55 eV.", "The remaining notes are on the crystal's structure and ground state.", "Spin–orbit coupling takes the ground state's density of states at the Fermi level from 0.30 to 0.36 per eV per atom."]}, "run_times": {"this_property": ["Our DFT code, r²SCAN single point with density of states (14 atoms, 6×6×6 k-mesh, 11×11×11 k-mesh for the density of states, spin-polarised): 5.7 min on 16 vCPUs (Intel Xeon)."]}}